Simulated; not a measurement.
{"material": "Pm-3m Sr₃BiN(110) on Fm-3m ZrO₂(110)", "family": "junctions of semiconductors and insulators", "design": {"substrate": "ZrO2 Fm-3m", "film": "Sr3BiN", "fit": 1}, "method": "One abrupt interface between two stoichiometric slabs in vacuum, at 0 K, with the film strained to the substrate. Indices are on the axes of each space group's standard setting. Each crystal was relaxed beforehand in r²SCAN+rVV10 in VASP. The learned potential PET-MAD ranked its faces and endings, and with D3 chose the arrangement, and but for magnetic metals and some other magnets set the film's thinning and inner displacements and each slab's far face, which DFT holds as they are. r²SCAN+rVV10 in our DFT code (PAW, 480 eV, dipole correction) relaxed up to 6 Å on each side of the interface, and the same atoms of each slab alone, for up to three pairs of endings. The values are those of the pair with the highest work of separation less the cost of its two cuts, which is the potential's less what the bare slabs gain in DFT. Band edges are those of the unstrained bulk crystals in HSE06, plus any spin–orbit shift, lined up by the atoms' potentials in each slab's middle, and followed to the interface along any field there. The spin–orbit shifts of Sr₃BiN are HSE06's own, on that build. They're how far the whole zone's edges move, against the mean potential, when the coupling is turned on. The spin–orbit shifts of ZrO₂ are from r²SCAN in VASP.", "check_against_measurements": {"summary": "The valence offsets were compared with published measurements on 103 pairs, whatever face was measured, and the conduction offsets on 40, many of them derived from measured gaps. They were 0.91 and 0.93 eV off (root mean square). Half of the valence offsets were within 0.38 eV, but 19 missed by over 1 eV, and the worst by 3.9 eV. Sorted afterwards, those with a face that is said to be made neutral by a partly filled plane, or with a warning of a field, did no better than predicting no change, and those with a gap of over 6 eV were about 1.2 eV off. The work and the dipole are unchecked. About a fifth of the library was added after this comparison: most of its magnets, ordered alloys and semimetals, every crystal of over 24 atoms, and those with Pr, Nd or a noble gas.", "properties": {"valence offset": {"bar": "missed, with a mean error in a change of 0.92 eV, against a bar of 0.35 and 1.76 for predicting no change", "least_change_taken_as_resolved": "0.95 eV"}, "conduction offset": {"bar": "missed, with a mean error in a change of 0.70 eV, against a bar of 0.35 and 1.42 for predicting no change", "least_change_taken_as_resolved": "0.95 eV"}}}, "known_limit": "Our DFT code often warns that a k-mesh, which is shifted off Γ, lacks the crystal's symmetry. For 107 bulk crystals with that warning, the HSE06 gaps were within 0.1 eV of VASP's. Its effect on the slabs is untested.", "warnings": ["Nothing tests how far the two crystals would react in time, or whether this interface could be grown. Other faces, endings or oxygen contents can give very different values."], "caution": "Some of these results are doubtful; see the notes after them.", "substrate": {"formula": "ZrO2", "space_group": "Fm-3m", "lattice_lengths_A": [5.081, 5.081, 5.081], "face": "(110)", "cells_in_the_ending": 1, "outer_planes_before_relaxing": "ZrO₂, ZrO₂ at 1.8 Å", "on_the_relaxed_bare_face": "each element's outermost atom lies at a depth of 0.0 Å for O and 0.3 Å for Zr", "hse06_gap_eV": 5.0, "r2scan_rvv10_gap_without_spin_orbit_coupling_eV": 3.89, "spin_orbit_coupling_included": true, "bare_ionisation_energy_eV": 6.54, "bare_electron_affinity_eV": 1.55}, "film": {"formula": "Sr3BiN", "space_group": "Pm-3m", "lattice_lengths_A": [5.209, 5.209, 5.209], "face": "(110)", "cells_in_the_ending": 1, "outer_planes_before_relaxing": "Sr, SrBiN at 1.8 Å (the cut goes through a plane of Sr₂, and leaves it partly filled, with Sr)", "on_the_relaxed_bare_face": "each element's outermost atom lies at a depth of 0.0 Å for Sr, 1.4 Å for N and 1.6 Å for Bi", "note": "The lattice lengths are the unstrained crystal's, and the bare levels the strained film's.", "hse06_gap_eV": 0.58, "r2scan_rvv10_gap_without_spin_orbit_coupling_eV": 0.55, "spin_orbit_coupling_included": true, "bare_ionisation_energy_eV": 1.63, "bare_electron_affinity_eV": 1.05}, "fit": "1 cell of Sr₃BiN(110) on 2 of ZrO₂(110), with [001] along [001], in 36.5 Å² and 96 atoms; the film is strained by −2.5% and −2.5% in the plane and +1.3% along its normal", "values": {"valence_offset_eV": 4.44, "conduction_offset_eV": 0.02, "work_of_separation_J_per_m2": 0.94, "shortest_distance_across_A": 2.45, "interface_dipole_eV": -0.48, "alignment": "between types I and II, as the two conduction edges are nearly level"}, "standard_errors": {}, "definitions": {"valence_offset_eV": "The film's valence edge less the substrate's.", "conduction_offset_eV": "The film's conduction edge less the substrate's.", "work_of_separation_J_per_m2": "The energy to part the interface into two relaxed slabs, with the film still strained.", "shortest_distance_across_A": "The shortest distance between an atom of the substrate and one of the film.", "interface_dipole_eV": "How far joining raises the film's levels against the substrate's, from where a common vacuum level puts them."}, "search": ["the learned potential PET-MAD, with D3's dispersion, relaxed 32 placings, and has a work of separation of 1.16 J/m² for this one", "ZrO₂ ends, before relaxing and in one cell of its face, in ZrO₂, ZrO₂ at 1.8 Å", "Sr₃BiN ends, before relaxing and in one cell of its face, in Sr, SrBiN at 1.8 Å (the cut goes through a plane of Sr₂, and leaves it partly filled, with Sr)"], "other_endings": [], "bonding": "shortest distance across 2.45 Å (Sr–O, the film's atom first); contacts within 1.17 times their covalent radii and 0.7 Å of both atoms' shortest: Sr–O 5.5 per nm² at 2.45–2.48 Å, Bi–Zr 2.7 per nm² at 3.65 Å, Sr–Zr 2.7 per nm² at 3.87 Å", "structure": {"cell_A": [[0.0, 5.081, 0.0], [-7.185, 0.0, 0.0], [0.0, 0.0, 56.0]], "symbols": "Zr O O Zr O O Zr O O Zr O O Zr O O Zr O O Zr O O Zr O O Zr O O Zr O O Zr O O Zr O O Zr O O Zr O O Zr O O Zr O O Zr O O Zr O O Zr O O Zr O O Zr O O Zr O O Sr Sr Bi N Sr Sr Sr Bi N Sr Sr Sr Bi N Sr Sr Sr Bi N Sr Sr Sr Bi N Sr Sr Sr Bi N Sr", "substrate_atoms": 66, "positions_from_the_learned_potential_A": [[-3.59, 5.08, 7.45], [-1.8, 1.23, 7.18], [-1.8, 3.86, 7.18], [-1.79, 2.54, 8.84], [-3.59, 3.8, 9.02], [-3.59, 1.27, 9.02], [-3.59, 0.0, 10.89], [-1.8, 1.27, 10.81], [-1.8, 3.82, 10.81], [-1.8, 2.54, 12.6], [-3.59, 3.81, 12.6], [-3.59, 1.27, 12.6], [-3.59, 0.0, 14.4], [-1.8, 1.27, 14.4], [-1.8, 3.81, 14.4], [-1.8, 2.54, 16.19], [-3.59, 3.81, 16.19], [-3.59, 1.27, 16.19], [-3.59, 0.0, 17.99], [-1.8, 1.27, 17.99], [-1.8, 3.81, 17.99], [-1.8, 2.54, 19.79], [-3.59, 3.81, 19.79], [-3.59, 1.27, 19.79], [-3.6, 0.01, 21.48], [-1.76, 1.48, 21.62], [-1.79, 4.02, 21.62], [-1.78, 2.47, 23.49], [-3.59, 3.61, 23.4], [-3.6, 1.11, 23.3], [-3.6, 5.01, 24.9], [-1.92, 1.29, 25.22], [-1.8, 3.91, 25.29], [-7.18, 5.08, 7.45], [-5.39, 1.23, 7.18], [-5.39, 3.86, 7.18], [-5.39, 2.54, 8.84], [-7.18, 3.8, 9.02], [-7.18, 1.27, 9.02], [-0.0, 0.0, 10.89], [-5.39, 1.27, 10.81], [-5.39, 3.82, 10.81], [-5.39, 2.54, 12.6], [0.0, 3.81, 12.6], [0.0, 1.27, 12.6], [0.0, 0.0, 14.4], [-5.39, 1.27, 14.4], [-5.39, 3.81, 14.4], [-5.39, 2.54, 16.19], [0.0, 3.81, 16.19], [0.0, 1.27, 16.19], [0.0, 0.0, 17.99], [-5.39, 1.27, 17.99], [-5.39, 3.81, 17.99], [-5.39, 2.54, 19.79], [0.0, 3.81, 19.79], [0.0, 1.27, 19.79], [-7.17, 0.04, 21.5], [-5.43, 1.48, 21.62], [-5.39, 4.02, 21.61], [-5.4, 2.45, 23.54], [-7.18, 3.61, 23.49], [-0.01, 1.08, 23.44], [-7.09, 4.97, 25.08], [-5.33, 1.23, 25.21], [-5.35, 3.85, 25.26], [-5.26, 2.52, 48.82], [-0.44, 5.06, 47.6], [-3.87, 5.06, 47.22], [-7.15, 2.52, 47.44], [-2.06, 2.52, 45.66], [-5.69, 2.52, 45.39], [-3.78, 5.06, 43.66], [-0.18, 5.06, 43.66], [-3.78, 2.52, 43.66], [-5.57, 2.52, 41.8], [-1.98, 2.52, 41.8], [-0.18, 5.06, 39.93], [-3.78, 5.06, 39.93], [-0.18, 2.52, 39.93], [-1.98, 2.52, 38.07], [-5.57, 2.52, 38.07], [-3.78, 5.06, 36.2], [-0.18, 5.06, 36.2], [-3.78, 2.52, 36.2], [-5.57, 2.52, 34.33], [-1.98, 2.52, 34.33], [-0.16, 5.06, 32.43], [-3.82, 5.06, 32.55], [-0.18, 2.52, 32.54], [-2.12, 2.52, 30.75], [-5.69, 2.52, 30.43], [-4.06, 5.06, 28.68], [-0.29, 5.06, 28.85], [-3.67, 2.52, 28.87], [-1.75, 2.52, 27.3]], "relaxed_positions_A": [[-3.59, 5.08, 7.45], [-1.8, 1.23, 7.18], [-1.8, 3.86, 7.18], [-1.79, 2.54, 8.84], [-3.59, 3.8, 9.02], [-3.59, 1.27, 9.02], [-3.59, 0.0, 10.89], [-1.8, 1.27, 10.81], [-1.8, 3.82, 10.81], [-1.8, 2.54, 12.6], [-3.59, 3.81, 12.6], [-3.59, 1.27, 12.6], [-3.59, 0.0, 14.4], [-1.8, 1.27, 14.4], [-1.8, 3.81, 14.4], [-1.8, 2.54, 16.19], [-3.59, 3.81, 16.19], [-3.59, 1.27, 16.19], [-3.59, 0.0, 17.99], [-1.8, 1.27, 17.99], [-1.8, 3.81, 17.99], [-1.8, 2.54, 19.79], [-3.59, 3.81, 19.79], [-3.59, 1.27, 19.79], [-3.6, 0.02, 21.51], [-1.77, 1.5, 21.61], [-1.8, 4.04, 21.58], [-1.78, 2.46, 23.55], [-3.6, 3.63, 23.37], [-3.59, 1.12, 23.33], [-3.61, 4.99, 24.92], [-1.9, 1.25, 25.23], [-1.8, 3.86, 25.23], [-7.18, 5.08, 7.45], [-5.39, 1.23, 7.18], [-5.39, 3.86, 7.18], [-5.39, 2.54, 8.84], [-7.18, 3.8, 9.02], [-7.18, 1.27, 9.02], [-0.0, 0.0, 10.89], [-5.39, 1.27, 10.81], [-5.39, 3.82, 10.81], [-5.39, 2.54, 12.6], [0.0, 3.81, 12.6], [0.0, 1.27, 12.6], [0.0, 0.0, 14.4], [-5.39, 1.27, 14.4], [-5.39, 3.81, 14.4], [-5.39, 2.54, 16.19], [0.0, 3.81, 16.19], [0.0, 1.27, 16.19], [0.0, 0.0, 17.99], [-5.39, 1.27, 17.99], [-5.39, 3.81, 17.99], [-5.39, 2.54, 19.79], [0.0, 3.81, 19.79], [0.0, 1.27, 19.79], [-7.18, 0.04, 21.54], [-5.43, 1.5, 21.62], [-5.39, 4.04, 21.56], [-5.41, 2.45, 23.57], [-7.18, 3.63, 23.43], [-0.02, 1.09, 23.46], [-7.09, 4.96, 25.1], [-5.34, 1.19, 25.2], [-5.37, 3.82, 25.23], [-5.23, 2.53, 48.8], [-0.41, 5.07, 47.58], [-3.84, 5.07, 47.21], [-7.12, 2.52, 47.43], [-2.02, 2.53, 45.64], [-5.66, 2.53, 45.38], [-3.75, 5.07, 43.65], [-0.15, 5.07, 43.65], [-3.75, 2.53, 43.65], [-5.54, 2.53, 41.78], [-1.95, 2.53, 41.78], [-0.15, 5.07, 39.92], [-3.75, 5.07, 39.92], [-0.15, 2.53, 39.92], [-1.95, 2.53, 38.05], [-5.54, 2.53, 38.05], [-3.75, 5.07, 36.18], [-0.15, 5.07, 36.18], [-3.75, 2.53, 36.18], [-5.54, 2.53, 34.32], [-1.95, 2.53, 34.32], [-0.12, 5.07, 32.46], [-3.79, 5.07, 32.47], [-0.15, 2.53, 32.47], [-2.08, 2.53, 30.76], [-5.68, 2.52, 30.43], [-3.98, 5.07, 28.77], [-0.21, 5.06, 28.74], [-3.6, 2.53, 28.85], [-1.73, 2.51, 27.32]], "largest_force_eV_per_A": 0.068}, "notes_on_the_results": {"warnings": ["Sr₃BiN's bare levels, and so the dipole, are those of its partly filled plane, and may be far from a real surface's. So may the line-up, where the crystals hardly bond.", "The comparison with measurements had no search of the whole zone, and took every spin–orbit shift from r²SCAN, so it doesn't test how the edges of Sr₃BiN are found here."]}, "run_times": ["structure search with the learned potential PET-MAD and D3 (96 atoms): 200 s on 16 vCPUs (Intel Xeon).", "r²SCAN+rVV10 potentials and edges of a bulk crystal in our DFT code, 2 runs (3 to 5 atoms): 3 to 5 s each on 16 vCPUs (AMD EPYC).", "HSE06 band edges of a bulk crystal in our DFT code, 2 runs (3 to 5 atoms): 6 to 7 s each on 16 vCPUs (AMD EPYC, Intel Xeon).", "r²SCAN+rVV10 relaxation of a slab in our DFT code, 2 runs (66 to 96 atoms): 52 to 521 s each on 16 vCPUs (Intel Xeon).", "r²SCAN+rVV10 single point of a slab in our DFT code, 2 runs (66 to 96 atoms): 35 to 142 s each on 16 vCPUs (Intel Xeon).", "r²SCAN+rVV10 relaxation of a slab in our DFT code (30 atoms): 214 s on 16 vCPUs (Intel Xeon).", "r²SCAN+rVV10 single point of a slab in our DFT code (30 atoms): 87 s on 16 vCPUs (Intel Xeon).", "HSE06 band edges of ZrO₂, at listed points and over the zone, in our DFT code (3 atoms): 10 s on 16 vCPUs (Intel Xeon).", "HSE06 band edges of Sr₃BiN, at listed points and over the zone, in our DFT code (5 atoms): 8 s on 16 vCPUs (AMD EPYC).", "HSE06 band edges of Sr₃BiN over the zone, without and with spin–orbit coupling, each started from r²SCAN, in our DFT code (5 atoms): 65 s on 16 vCPUs (Intel Xeon)."]}